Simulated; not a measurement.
{"subject": "a clean grain boundary", "material": "IrAl (CsCl type)", "boundary": "Σ13 (510)[001] symmetric tilt boundary", "method": "Plane-wave PAW DFT in our DFT code, at 0 K, without vibrations or spin–orbit coupling. The cell is a periodic bicrystal of 84 atoms, with two equivalent boundaries about 13 Å apart. r²SCAN relaxed its atoms (to 0.01 eV/Å, from a shaken start in place of the program's test for saddles) and its third vector, with the other two held at r²SCAN's bulk lattice. The boundary's energy is the bicrystal's excess over the perfect crystal, on the same k-points in the plane. The work of separation is the energy to part one boundary into two faces in the same repeat, so it has no plastic work and no larger reconstruction. The faces are as the cut leaves them, and may keep part of the boundary. r²SCAN relaxed the faces on a coarser mesh, and their energy is on the bicrystal's. The values in PBEsol and RPBE are single points on r²SCAN's structures, scaled evenly to each method's own bulk volume. The bicrystal's mesh has 80 k-points, a Gaussian smearing of 0.15 eV is extrapolated to none, and the smooth cutoff's middle is 570 eV in r²SCAN, 450 eV in PBEsol and 450 eV in RPBE. The search for lower electronic states was on for these energies.", "search": "Potentials only proposed the structures. 335 trials, many with annealing, varied the grains' slide and the boundary's number of atoms, in repeats of up to 2 coincidence cells, at the crystal's own composition. Most ran on the learned potential NEP89, and the learned potential PET-MAD ranked the best. The first two searches, which were independent, ended on the same energy. r²SCAN relaxed 4 candidates, and this is the lowest that ended soundly, or the simplest within 0.003 J/m² plus 0.7% of it. The cut is the weakest that the potential found among 69 flat and wavy ones, with the two weakest compared in r²SCAN.", "lab_check": "Our energies of conducting compounds' boundaries have no lab check, as we found no usable measurement.", "our_tests": "These are of samples from all our crystals. Of 62 boundaries searched again, about three times as long and from other seeds, 4 fell by 3 to 5% in energy and no other by over 1%. In 30, grains 1.7 times as thick changed the energy by 1.3% on average (at most 6.5%), and the excess volume by 0.03 Å (10% of its mean). Relaxing 13 again, with no symmetry and the program's own tolerances and test for saddles, left 12 within 0.5%, while one grain of the other transformed. On six, VASP's r²SCAN was within 3% of our DFT code's in the work of separation, and in the energy within 4%, or 0.003 J/m² for a twin of 0.02.", "doubts": ["Its work of separation is an upper bound, as a larger repeat or a further search may find a weaker cut.", "Some of these results are doubtful; see the notes after them."], "geometry": {"relation": "The upper grain is the lower one turned by 180° about the boundary's normal.", "disorientation_deg": 22.6, "lower_grain's_directions": {"x": "[001]", "y": "[1-50]"}, "r²SCAN_lattice_constants_A": [2.994, 2.994, 2.994], "in_series": ["symmetric tilt about [001], at 22.6° (the tilt angle, which is 0° on (100))"]}, "boundary_energy_J_m2": {"r²SCAN": 1.287, "PBEsol": 1.258, "RPBE": 1.108}, "work_of_separation_J_m2": {"r²SCAN": 3.94, "PBEsol": 4.16, "RPBE": 3.3}, "agreement": "The methods agree on the sign of the boundary's energy, and span 14% of r²SCAN's value. The methods agree on the sign of the work of separation, and span 22% of r²SCAN's value.", "r²SCAN_form": {"about": "A bond joins unlike atoms within 3.24 Å, so any between like atoms go uncounted. An atom is disturbed if its nearest shells, of twelve or more atoms, lie, as a root mean square, over a tenth of the shortest bond from their places in either grain. A hole's radius is the distance from its middle to the nearest nucleus. Counts are for one boundary.", "excess_volume_A3_per_A2": 0.44, "repeat_in_coincidence_cells": 1, "repeat's_area_A2": 45.7, "the_boundary's_plane_is": "no mirror or glide plane", "disturbed_atoms_per_nm2": 35.0, "net_bonds_missing_per_nm2": 8.8, "bonds_cut_in_separation_per_nm2": 35.0, "shortest_distances_A": {"bicrystal": {"Al–Al": 2.58, "Al–Ir": 2.47, "Ir–Ir": 2.6}, "bulk": {"Al–Al": 2.99, "Al–Ir": 2.59, "Ir–Ir": 2.99}}, "roomiest_hole's_radius_A": {"bicrystal": 2.28, "bulk": 1.67}}, "r²SCAN_sites": {"about": "The 12 most disturbed of the boundary's unlike sites, and then the bulk's.", "columns": ["element", "height_over_the_boundary_A", "in_each_repeat", "bonds", "shortest_bond_A", "mean_bond_A", "voronoi_volume_A3", "bader_charge_e"], "rows": [["Ir", 0.19, 1, 8, 2.63, 2.76, 16.2, -1.79], ["Al", -0.05, 1, 8, 2.76, 2.81, 17.0, 2.03], ["Ir", -1.33, 1, 6, 2.48, 2.52, 14.0, -2.11], ["Al", -1.34, 1, 6, 2.5, 2.53, 14.2, 2.2], ["Al", 1.24, 1, 6, 2.5, 2.53, 14.2, 2.2], ["Ir", 1.26, 1, 6, 2.47, 2.51, 13.7, -2.04], ["Ir", -0.06, 1, 8, 2.57, 2.58, 13.5, -2.88], ["Al", -0.05, 1, 8, 2.55, 2.57, 13.3, 2.3], ["Al", -2.11, 1, 8, 2.5, 2.7, 14.8, 2.17], ["Ir", -2.22, 1, 8, 2.51, 2.64, 14.4, -2.47], ["Ir", 2.13, 1, 8, 2.5, 2.64, 14.3, -2.46], ["Al", 2.12, 1, 8, 2.5, 2.61, 13.8, 2.28], ["Ir", "bulk", null, 8, 2.59, 2.59, 13.4, -2.33], ["Al", "bulk", null, 8, 2.59, 2.59, 13.4, 2.33]]}, "r²SCAN_other_forms": [{"repeat_in_coincidence_cells": 2, "boundary_energy_J_m2": 1.385, "excess_volume_A3_per_A2": 0.51}, {"repeat_in_coincidence_cells": 1, "boundary_energy_J_m2": 1.594, "excess_volume_A3_per_A2": 0.47}], "r²SCAN_structure": {"about": "The relaxed bicrystal, in Cartesian Å. One boundary lies at z = 12.77, and the other at about 0.", "cell": [[2.994, 0.0, 0.0], [0.0, 15.264, 0.0], [0.0, 0.0, 25.533]], "atoms": ["Ir 0.00 13.86 0.19", "Al 1.50 3.49 1.24", "Ir 0.00 11.09 1.26", "Al 1.50 0.37 1.46", "Ir 0.00 8.09 1.51", "Al 1.50 12.90 2.12", "Ir 0.00 5.28 2.13", "Al 1.50 9.89 2.82", "Ir 0.00 2.25 2.82", "Al 1.50 7.00 3.34", "Ir 0.00 14.63 3.35", "Al 1.50 4.10 3.95", "Ir 0.00 11.71 4.05", "Al 1.50 1.12 4.55", "Ir 0.00 8.74 4.56", "Al 1.50 13.45 5.14", "Ir 0.00 5.84 5.18", "Ir 0.00 2.90 5.71", "Al 1.50 10.55 5.75", "Ir 0.00 15.24 6.30", "Al 1.50 7.60 6.35", "Al 1.50 4.65 6.94", "Ir 0.00 12.31 6.96", "Al 1.50 1.75 7.51", "Ir 0.00 9.37 7.51", "Al 1.50 14.11 8.09", "Ir 0.00 6.46 8.13", "Ir 0.00 3.48 8.64", "Al 1.50 11.13 8.73", "Ir 0.00 0.59 9.28", "Al 1.50 8.22 9.34", "Ir 0.00 12.98 9.83", "Al 1.50 5.29 9.86", "Ir 0.00 9.95 10.55", "Al 1.50 2.26 10.66", "Ir 0.00 7.13 11.15", "Al 1.50 14.89 11.20", "Al 1.50 11.76 11.42", "Ir 0.00 4.10 11.44", "Ir 0.00 13.44 12.71", "Al 1.50 8.89 12.72", "Al 1.50 5.77 12.72", "Ir 0.00 1.41 12.95", "Al 1.50 11.78 14.01", "Ir 0.00 4.18 14.03", "Al 1.50 14.89 14.23", "Ir 0.00 7.18 14.28", "Al 1.50 2.36 14.89", "Ir 0.00 9.99 14.90", "Al 1.50 5.37 15.59", "Ir 0.00 13.01 15.59", "Al 1.50 8.27 16.11", "Ir 0.00 0.63 16.12", "Al 1.50 11.16 16.71", "Ir 0.00 3.55 16.81", "Al 1.50 14.14 17.32", "Ir 0.00 6.52 17.33", "Al 1.50 1.81 17.91", "Ir 0.00 9.42 17.94", "Ir 0.00 12.36 18.48", "Al 1.50 4.71 18.52", "Ir 0.00 0.03 19.06", "Al 1.50 7.66 19.12", "Al 1.50 10.61 19.71", "Ir 0.00 2.95 19.72", "Al 1.50 13.51 20.28", "Ir 0.00 5.89 20.28", "Al 1.50 1.15 20.85", "Ir 0.00 8.80 20.90", "Ir 0.00 11.78 21.41", "Al 1.50 4.14 21.49", "Ir 0.00 14.67 22.05", "Al 1.50 7.04 22.11", "Ir 0.00 2.28 22.59", "Al 1.50 9.97 22.63", "Ir 0.00 5.31 23.32", "Al 1.50 13.01 23.42", "Ir 0.00 8.13 23.92", "Al 1.50 0.37 23.97", "Al 1.50 3.50 24.19", "Ir 0.00 11.16 24.20", "Ir 0.00 1.82 25.47", "Al 1.50 6.38 25.48", "Al 1.50 9.50 25.49"]}, "notes_on_the_results": {"doubts": ["With all its atoms free, the cleaved cell's thin grains or its second boundary changed, and r²SCAN's work of separation was 3.93 J/m². So the half of it around that boundary was held, which can leave the work a few per cent high.", "On the final mesh the cleaved cell has a force of 0.4 eV/Å left, counting its held atoms."]}, "run_times": ["search for the boundary's low forms, on the learned potential NEP89 (in LAMMPS) and the learned potential PET-MAD, 2 runs: 388 to 492 s each on 16 vCPUs (AMD EPYC).", "r²SCAN relaxation of the bulk, in our DFT code (2 atoms): 16 s on 16 vCPUs (AMD EPYC).", "r²SCAN relaxation of one form of the boundary, with single points of it and of the perfect crystal, in our DFT code, 3 runs (84 to 88 atoms): 301 to 330 s each on 16 vCPUs (AMD EPYC, Intel Xeon).", "r²SCAN relaxation of one form of the boundary, with single points of it and of the perfect crystal, in our DFT code (172 atoms): 570 s on 32 vCPUs (AMD EPYC).", "r²SCAN single points of the bicrystal and the perfect crystal, in our DFT code, 2 runs (84 to 88 atoms): 706 to 3,283 s each on 16 vCPUs (AMD EPYC, Intel Xeon).", "search for the weakest cut, on the learned potential PET-MAD, 2 runs (84 atoms): 53 s each on 16 vCPUs (AMD EPYC).", "r²SCAN relaxation and single point of the cleaved cell, in our DFT code, 4 runs (84 atoms): 1,085 to 1,883 s each on 16 vCPUs (AMD EPYC, Intel Xeon).", "PBEsol relaxation of the bulk, in our DFT code (2 atoms): 14 s on 16 vCPUs (AMD EPYC).", "PBEsol single points of the bicrystal and the perfect crystal, in our DFT code (84 atoms): 397 s on 16 vCPUs (AMD EPYC).", "PBEsol single point of the cleaved cell, in our DFT code (84 atoms): 353 s on 16 vCPUs (AMD EPYC).", "RPBE relaxation of the bulk, in our DFT code (2 atoms): 12 s on 16 vCPUs (AMD EPYC).", "RPBE single points of the bicrystal and the perfect crystal, in our DFT code (84 atoms): 283 s on 16 vCPUs (AMD EPYC).", "RPBE single point of the cleaved cell, in our DFT code (84 atoms): 406 s on 16 vCPUs (AMD EPYC).", "r²SCAN single points of the bicrystal and the perfect crystal, in our DFT code (172 atoms): 1,052 s on 32 vCPUs (AMD EPYC)."]}